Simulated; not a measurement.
{"material": "P4/nmm BiOF(001) on P4/nmm TmOI(001)", "family": "junctions of semiconductors and insulators", "design": {"substrate": "TmOI", "film": "BiOF", "fit": 1}, "method": "One abrupt interface between two stoichiometric slabs in vacuum, at 0 K, with the film strained to the substrate. Indices are on the axes of each space group's standard setting. Each crystal was relaxed beforehand in r²SCAN+rVV10 in VASP. The learned potential PET-MAD ranked its faces and endings, and with D3 chose the arrangement, and but for magnetic metals and some other magnets set the film's thinning and inner displacements and each slab's far face, which DFT holds as they are. r²SCAN+rVV10 in our DFT code (PAW, 480 eV, dipole correction) relaxed up to 6 Å on each side of the interface, and the same atoms of each slab alone, for up to three pairs of endings. The values are those of the pair with the highest work of separation less the cost of its two cuts, which is the potential's less what the bare slabs gain in DFT. Band edges are those of the unstrained bulk crystals in HSE06, plus any spin–orbit shift, lined up by the atoms' potentials in each slab's middle, and followed to the interface along any field there. The spin–orbit shifts of BiOF are HSE06's own, on that build. They're how far the whole zone's edges move, against the mean potential, when the coupling is turned on. The spin–orbit shifts of TmOI are from r²SCAN in VASP.", "check_against_measurements": {"summary": "The valence offsets were compared with published measurements on 103 pairs, whatever face was measured, and the conduction offsets on 40, many of them derived from measured gaps. They were 0.91 and 0.93 eV off (root mean square). Half of the valence offsets were within 0.38 eV, but 19 missed by over 1 eV, and the worst by 3.9 eV. Sorted afterwards, those with a face that is said to be made neutral by a partly filled plane, or with a warning of a field, did no better than predicting no change, and those with a gap of over 6 eV were about 1.2 eV off. The work and the dipole are unchecked. About a fifth of the library was added after this comparison: most of its magnets, ordered alloys and semimetals, every crystal of over 24 atoms, and those with Pr, Nd or a noble gas.", "properties": {"valence offset": {"bar": "missed, with a mean error in a change of 0.92 eV, against a bar of 0.35 and 1.76 for predicting no change", "least_change_taken_as_resolved": "0.95 eV"}, "conduction offset": {"bar": "missed, with a mean error in a change of 0.70 eV, against a bar of 0.35 and 1.42 for predicting no change", "least_change_taken_as_resolved": "0.95 eV"}}}, "known_limit": "Where our DFT code holds a lanthanide's 4f shell in the core, it uses pslibrary's PAW files with an added f projector. That projector was set by agreement with VASP, so a repeat in VASP isn't wholly independent.", "warnings": ["The 4f electrons of Tm are held in the core, as for a trivalent atom, by pslibrary's PAW files with an added f projector that was set by agreement with VASP.", "Nothing tests how far the two crystals would react in time, or whether this interface could be grown. Other faces, endings or oxygen contents can give very different values."], "caution": "Some of these results are doubtful; see the notes after them.", "substrate": {"formula": "TmOI", "space_group": "P4/nmm", "lattice_lengths_A": null, "face": "(001)", "cells_in_the_ending": 1, "outer_planes_before_relaxing": "I, Tm at 1.9 Å, O₂ at 3.0 Å", "on_the_relaxed_bare_face": "each element's outermost atom lies at a depth of 0.0 Å for I, 1.9 Å for Tm and 3.0 Å for O", "hse06_gap_eV": 4.01, "r2scan_rvv10_gap_without_spin_orbit_coupling_eV": 3.72, "spin_orbit_coupling_included": true, "bare_ionisation_energy_eV": 6.48, "bare_electron_affinity_eV": 2.48}, "film": {"formula": "BiOF", "space_group": "P4/nmm", "lattice_lengths_A": [3.729, 3.729, 6.179], "face": "(001)", "cells_in_the_ending": 1, "outer_planes_before_relaxing": "F, Bi at 0.8 Å, O₂ at 2.1 Å", "on_the_relaxed_bare_face": "each element's outermost atom lies at a depth of 0.0 Å for F, 0.8 Å for Bi and 2.1 Å for O", "note": "The lattice lengths are the unstrained crystal's, and the bare levels the strained film's.", "hse06_gap_eV": 4.09, "r2scan_rvv10_gap_without_spin_orbit_coupling_eV": 3.78, "spin_orbit_coupling_included": true, "bare_ionisation_energy_eV": 7.52, "bare_electron_affinity_eV": 3.44}, "fit": null, "values": {"valence_offset_eV": -0.76, "conduction_offset_eV": -0.68, "work_of_separation_J_per_m2": 0.3, "shortest_distance_across_A": 3.68, "interface_dipole_eV": 0.28, "alignment": "staggered (type II), with the lower conduction edge in BiOF and the higher valence edge in TmOI"}, "standard_errors": {}, "definitions": {"valence_offset_eV": "The film's valence edge less the substrate's.", "conduction_offset_eV": "The film's conduction edge less the substrate's.", "work_of_separation_J_per_m2": "The energy to part the interface into two relaxed slabs, with the film still strained.", "shortest_distance_across_A": "The shortest distance between an atom of the substrate and one of the film.", "interface_dipole_eV": "How far joining raises the film's levels against the substrate's, from where a common vacuum level puts them."}, "search": ["the learned potential PET-MAD, with D3's dispersion, relaxed 32 placings, and has a work of separation of 0.31 J/m² for this one", "TmOI ends, before relaxing and in one cell of its face, in I, Tm at 1.9 Å, O₂ at 3.0 Å", "BiOF ends, before relaxing and in one cell of its face, in F, Bi at 0.8 Å, O₂ at 2.1 Å", "the potential has no spin, and was given Y in place of Tm"], "other_endings": [], "bonding": "shortest distance across 3.68 Å (F–I, the film's atom first); contacts within 1.17 times their covalent radii and 0.7 Å of both atoms' shortest: none", "structure": {"cell_A": [[3.853, 0.0, 0.0], [0.0, 3.853, 0.0], [0.0, 0.0, 48.0]], "symbols": "I Tm O O Tm I I Tm O O Tm I F Bi O O Bi F F Bi O O Bi F F Bi O O Bi F", "substrate_atoms": 12, "positions_from_the_learned_potential_A": [[1.93, 3.85, 6.85], [0.0, 1.92, 8.77], [0.0, 3.85, 9.89], [1.93, 1.92, 9.89], [1.93, 0.0, 11.0], [0.0, 1.93, 12.89], [1.93, 0.0, 16.13], [0.0, 1.93, 18.04], [0.0, 3.85, 19.16], [1.93, 1.93, 19.16], [1.93, 0.0, 20.26], [0.0, 1.92, 22.18], [3.37, 1.89, 41.15], [1.01, 3.4, 40.29], [3.11, 3.56, 39.01], [1.18, 1.64, 39.02], [3.01, 1.55, 37.77], [1.39, 3.74, 36.87], [3.14, 1.66, 35.11], [1.21, 3.59, 34.26], [3.14, 3.59, 33.01], [1.21, 1.67, 33.01], [3.14, 1.67, 31.76], [1.21, 3.59, 30.9], [3.32, 1.8, 29.15], [1.08, 3.48, 28.26], [3.1, 3.57, 27.01], [1.17, 1.63, 27.01], [2.94, 1.5, 25.74], [1.49, 3.79, 24.85]], "relaxed_positions_A": [[1.93, 3.85, 6.85], [0.0, 1.92, 8.77], [0.0, 3.85, 9.89], [1.93, 1.92, 9.89], [1.93, 0.0, 11.0], [0.0, 1.93, 12.89], [1.93, 0.0, 16.13], [0.0, 1.93, 18.03], [0.0, 3.86, 19.09], [1.93, 1.93, 19.09], [1.93, 0.0, 20.14], [0.0, 1.93, 22.03], [3.36, 1.88, 41.13], [1.0, 3.39, 40.27], [3.1, 3.55, 38.99], [1.17, 1.63, 39.0], [3.0, 1.54, 37.75], [1.39, 3.73, 36.85], [3.13, 1.65, 35.1], [1.21, 3.58, 34.24], [3.14, 3.58, 32.99], [1.21, 1.66, 32.99], [3.14, 1.66, 31.74], [1.2, 3.58, 30.88], [3.31, 1.8, 29.12], [1.08, 3.47, 28.23], [3.11, 3.56, 26.98], [1.18, 1.63, 26.98], [2.95, 1.48, 25.71], [1.48, 3.79, 24.84]], "largest_force_eV_per_A": 0.027}, "notes_on_the_results": {"warnings": ["In the slab of TmOI, the elements' potentials have shifted from the bulk's by amounts that differ by 0.31 eV, and their mean places its edges.", "The comparison with measurements had no search of the whole zone, and took every spin–orbit shift from r²SCAN, so it doesn't test how the edges of BiOF are found here."], "why_null": "Values of lattice_lengths_A and fit that aren't known to be sound are left out."}, "run_times": ["structure search with the learned potential PET-MAD and D3 (30 atoms): 126 s on 16 vCPUs (AMD EPYC).", "r²SCAN+rVV10 potentials and edges of a bulk crystal in our DFT code, 2 runs (6 atoms): 4 to 6 s each on 16 vCPUs (AMD EPYC).", "HSE06 band edges of a bulk crystal in our DFT code (6 atoms): 29 s on 16 vCPUs (AMD EPYC).", "HSE06 band edges of a bulk crystal in our DFT code (6 atoms): 6 s on 16 vCPUs (AMD EPYC).", "r²SCAN+rVV10 relaxation of a slab in our DFT code, 3 runs (12 to 30 atoms): 28 to 48 s each on 16 vCPUs (AMD EPYC, Intel Xeon).", "r²SCAN+rVV10 single point of a slab in our DFT code, 3 runs (12 to 30 atoms): 9 to 56 s each on 16 vCPUs (Intel Xeon).", "HSE06 band edges of TmOI, at listed points and over the zone, in our DFT code (6 atoms): 10 s on 16 vCPUs (AMD EPYC).", "HSE06 band edges of BiOF, at listed points and over the zone, in our DFT code (6 atoms): 12 s on 16 vCPUs (AMD EPYC).", "HSE06 band edges of BiOF over the zone, without and with spin–orbit coupling, each started from r²SCAN, in our DFT code (6 atoms): 38 s on 16 vCPUs (Intel Xeon)."]}